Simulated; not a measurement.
{"material": "amorphous Si₅₁La₃₆Al₁₃ oxynitride with 21% N", "family": "silicate, aluminate and oxynitride glasses", "design": {"Al": 13, "Mg": 0, "Sr": 0, "La": 36, "Y": 0, "Sc": 0, "Ta": 0, "Ti": 0, "nitrogen": 21}, "nominal_atomic_percent": {"Si": 19.7, "La": 13.91, "Al": 5.02, "O": 48.48, "N": 12.89}, "method": "One small cell of this glass, which a learned potential quenched from the melt. r²SCAN in the DFT code relaxed the atoms without spin, in a cell whose volume the potential had set, and HSE06 was run on the result. A gap lies between a cell's highest filled and lowest empty levels at Γ, so tail and defect states count. The formation energy is from the elements' crystals and O₂ and N₂ molecules, with no correction. The quench is many orders of magnitude faster than any real melt's, and the glass has no hydrogen or pores, so a deposited film may be denser or lighter. This composition may crystallise, unmix or lose nitrogen when it is really melted.", "check_against_measurements": "None of these values has been checked against measurements.", "atoms_in_the_cell": {"Al": 4, "La": 12, "N": 10, "O": 41, "Si": 16}, "shows_crystalline_order": false, "formation_energy_ev_per_atom": -2.856, "r2scan_gap_ev": 3.059, "hse06_gap_ev": 3.97, "relaxation": {"converged": true, "steps": 15, "energy_change_ev": -0.172, "largest_force_left_ev_per_angstrom": 0.02}, "structure_from_the_learned_potential": {"cubic_cell_side_angstrom": 10.521, "positions_angstrom": {"Al": [[3.895, 8.015, 0.994], [8.484, 4.867, 6.386], [5.329, 7.1, 4.174], [1.282, 1.042, 9.352]], "La": [[8.407, 0.894, 3.749], [10.108, 8.726, 7.178], [3.966, 2.098, 1.265], [1.254, 5.255, 0.976], [0.975, 3.664, 4.734], [2.888, 3.481, 8.174], [4.777, 1.791, 5.098], [6.476, 3.037, 8.244], [2.109, 8.012, 3.775], [7.985, 0.321, 10.23], [4.335, 10.181, 8.524], [0.4, 8.763, 0.355]], "N": [[4.445, 8.211, 2.949], [1.276, 10.463, 7.877], [8.918, 5.018, 4.576], [2.757, 5.664, 9.5], [6.15, 7.977, 5.699], [8.779, 1.994, 1.47], [7.061, 3.723, 5.899], [0.108, 1.475, 3.284], [5.036, 6.664, 0.295], [6.918, 9.214, 3.229]], "O": [[7.486, 5.964, 9.757], [3.552, 0.043, 6.294], [8.591, 9.491, 5.363], [9.292, 9.36, 9.214], [3.765, 6.659, 4.905], [1.831, 2.127, 6.259], [6.231, 7.876, 8.594], [2.954, 7.367, 7.312], [4.84, 4.082, 9.539], [1.933, 10.047, 2.542], [5.078, 0.639, 2.912], [9.857, 4.077, 7.168], [8.819, 7.251, 3.027], [5.118, 5.941, 7.093], [3.088, 8.419, 9.775], [0.766, 2.68, 8.92], [4.598, 2.335, 7.278], [9.121, 9.593, 1.818], [1.002, 3.052, 1.396], [2.702, 1.912, 3.669], [6.205, 5.603, 3.866], [10.517, 7.294, 5.156], [2.988, 1.341, 9.769], [9.721, 4.519, 9.773], [2.654, 4.859, 6.282], [7.854, 6.345, 7.125], [2.214, 7.446, 1.493], [0.647, 5.732, 3.323], [6.279, 2.578, 0.822], [8.1, 4.643, 1.346], [1.331, 10.368, 5.045], [6.221, 0.742, 8.916], [7.299, 8.085, 0.755], [6.44, 0.267, 5.36], [4.952, 9.588, 0.861], [3.574, 4.46, 1.228], [8.688, 2.266, 8.81], [0.338, 0.754, 0.342], [9.761, 6.637, 0.623], [7.159, 3.176, 3.257], [0.82, 7.453, 8.839]], "Si": [[4.166, 5.263, 10.432], [8.064, 8.429, 2.207], [10.461, 1.849, 1.584], [7.555, 3.126, 1.618], [2.412, 7.194, 8.876], [6.384, 7.043, 7.109], [9.851, 3.348, 8.632], [1.99, 0.499, 6.46], [5.311, 9.601, 2.501], [8.751, 5.504, 0.129], [3.615, 6.156, 6.419], [7.242, 4.455, 4.359], [1.577, 0.696, 3.589], [9.783, 6.369, 4.023], [6.467, 7.188, 10.133], [7.0, 9.284, 5.065]]}}, "structure_relaxed_by_dft": {"cubic_cell_side_angstrom": 10.521, "positions_angstrom": {"Al": [[3.906, 8.015, 0.983], [8.475, 4.817, 6.362], [5.351, 7.147, 4.167], [1.288, 1.098, 9.369]], "La": [[8.326, 0.89, 3.754], [10.141, 8.747, 7.189], [4.17, 2.095, 1.13], [1.221, 5.293, 0.874], [1.068, 3.567, 4.391], [2.853, 3.495, 8.086], [4.777, 1.804, 5.08], [6.459, 3.049, 8.26], [2.088, 7.898, 3.774], [7.988, 0.356, 10.254], [4.331, 10.226, 8.443], [0.427, 8.831, 0.371]], "N": [[4.439, 8.238, 2.936], [1.306, 0.012, 7.882], [8.919, 4.985, 4.555], [2.762, 5.676, 9.468], [6.154, 7.975, 5.742], [8.778, 2.011, 1.536], [7.024, 3.709, 5.869], [0.089, 1.37, 3.331], [5.017, 6.62, 0.315], [6.911, 9.172, 3.272]], "O": [[7.452, 5.895, 9.789], [3.537, 0.086, 6.235], [8.576, 9.515, 5.431], [9.358, 9.427, 9.228], [3.803, 6.672, 4.899], [1.792, 2.135, 6.132], [6.265, 7.841, 8.63], [2.933, 7.367, 7.28], [4.773, 4.016, 9.544], [1.801, 9.89, 2.515], [5.221, 0.682, 2.864], [9.79, 4.08, 7.244], [8.836, 7.262, 3.051], [5.123, 5.932, 7.11], [3.15, 8.436, 9.748], [0.772, 2.748, 8.988], [4.587, 2.288, 7.29], [9.064, 9.596, 1.794], [0.881, 3.194, 1.727], [2.704, 1.727, 3.589], [6.242, 5.66, 3.869], [10.485, 7.276, 5.185], [3.0, 1.362, 9.771], [9.708, 4.529, 9.831], [2.736, 4.84, 6.217], [7.84, 6.289, 7.116], [2.229, 7.402, 1.456], [0.64, 5.776, 3.274], [6.394, 2.694, 0.694], [8.179, 4.694, 1.421], [1.336, 10.261, 5.057], [6.168, 0.785, 9.001], [7.28, 8.028, 0.78], [6.396, 0.243, 5.374], [4.96, 9.605, 0.868], [3.519, 4.423, 1.21], [8.682, 2.26, 8.872], [0.405, 0.865, 0.41], [9.744, 6.699, 0.608], [7.063, 3.207, 3.216], [0.853, 7.51, 8.882]], "Si": [[4.134, 5.232, 10.421], [8.055, 8.403, 2.218], [10.453, 1.882, 1.674], [7.596, 3.19, 1.626], [2.44, 7.221, 8.868], [6.395, 7.02, 7.136], [9.828, 3.356, 8.686], [1.967, 0.52, 6.421], [5.33, 9.611, 2.501], [8.747, 5.541, 0.16], [3.643, 6.164, 6.409], [7.223, 4.46, 4.342], [1.542, 0.545, 3.577], [9.785, 6.358, 4.039], [6.449, 7.135, 10.165], [7.003, 9.273, 5.11]]}}, "run_times": ["a learned potential's quench at 7 K/ps in LAMMPS, 4 melts to a run, 4 runs (399 to 401 atoms): 3,533 to 4,432 s each on 4 vCPUs (AMD EPYC).", "a learned potential's quench of 6 small cells in LAMMPS (80 atoms): 250 s on 4 vCPUs (AMD EPYC).", "r²SCAN relaxation, 6 runs (78 to 83 atoms): 50 to 83 s each on 16 vCPUs (Intel Xeon).", "r²SCAN single point, 6 runs (78 to 83 atoms): 6 to 21 s each on 16 vCPUs (AMD EPYC, Intel Xeon).", "HSE06 single point, 6 runs (78 to 83 atoms): 15 to 74 s each on 16 vCPUs (AMD EPYC, Intel Xeon)."]}